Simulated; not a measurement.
{"reaction": "SiF4 + CH3C(O)OH → SiF3OC(CH3)(O) + HF", "what": "Protolysis in the gas: the CH3C(O)O of CH3C(O)OH takes the place of F on Si, and that leaves with its H.", "about": "One reaction of two uncharged molecules in the gas. The first is a precursor for atomic layer or chemical vapour deposition, a fragment of one or the product of its earlier exchanges, and the other a co-reactant, etchant, by-product or radical that it may meet. Such reactions run where doses overlap, and are only analogues of those on a surface. The reaction was listed by rule, so the same pair may react faster in another way, and its molecules may never have been made. Each is taken as a monomer, though some, such as BH3 and many of Al's, dimerise. Formulas show which atoms are joined, and no multiple bonds.", "method": {"program": "PySCF 2.15.1, in Gaussian basis sets with density fitting. Elements beyond Kr have scalar-relativistic core potentials, and lighter ones no relativity.", "search": "The learned potential OrbMol-v2 searched each molecule's shapes, conformers and spins. It sought the path from random guesses with the bonds half made, and by drawing the free molecules together, and followed each saddle down on both sides. Isomers of one complex are taken to interconvert freely.", "structures": "The lowest few forms of each molecule and the lowest path's saddles were relaxed in ωB97X-D3(BJ), in def2-TZVP with def2-SVP on C and H. So were that path's intermediates, and the reactants' complex and the deepest one where the potential binds them by over 34 kJ/mol, in one whole spin. That functional also gave the harmonic vibrations (by finite differences), the dipoles, the Mayer bond orders and the Hirshfeld charges, whose free atoms are spherical, spin-restricted Hartree–Fock ones.", "energies": "Single points on those structures in def2-TZVPD, with no counterpoise correction. ωB97M-V is the main method, and each molecule has the spin that is lowest in it. Open shells are unrestricted, and so is a singlet saddle, pair's complex or molecule with a partly filled d shell, where ωB97X-D3(BJ) finds that lower. Those states were tested for stability only in that functional, from which the others start. The d⁰ molecules of Cr, Ru and Os were tested too, unless a doubt says otherwise, but are taken as open shells only where all four functionals prefer that by 8 kJ/mol or more, since exact exchange favours it. Other singlet molecules are restricted and untested. r²SCAN has no exact exchange, and usually puts barriers too low. Spin–orbit coupling is left out, but for the levels of free O, OH and halogen atoms, which are from separate first-order PBE0 runs in our DFT code.", "CCSD(T)": "On restricted Hartree–Fock orbitals with a frozen core, in def2-TZVPP, plus MP2's change on going to def2-QZVPP. It isn't extrapolated to a complete basis. Transition metals' outer s and p shells, and the d shells of Ga to Br and In to I, are correlated in these valence bases with no counterpoise correction, which overbinds their saddles and complexes (by up to 26 kJ/mol, or 39%, in a few tests in MP2).", "thermal_terms": "Ideal gases at 1 bar, of rigid rotors with unscaled harmonic vibrations, each in one conformer. The entropy of modes under about 100 cm⁻¹ is damped by Grimme's formula. All the methods share these terms.", "rates": "Transition-state theory from the free reactants over each saddle, with Eckart's tunnelling. That is in series with their meeting, as hard spheres 5 Å across, and with the products' parting, by detailed balance with such a meeting (or for a single product, with its falling apart at kT/h). They're forward rates, in the limit of high pressure, with any complex in a steady state. An error of 10 kJ/mol changes one eightfold at 300 °C. The shared entropies' error can be tenfold too, and isn't in the spread."}, "known_errors": ["Against measurements on small molecules, ωB97M-V missed three of our five marks. Its reaction enthalpies are off by 7 kJ/mol on average (8%) in 27 cases with no transition metal, which passed, and by 20 (24%) in 14 with one, which missed. Its 16 rates of abstraction are off threefold on average, which passed. Its 12 other rates are off twentyfold, and their changes between like cases by 106%, which missed. The worst are its only two of transition metals: Ti(NMe2)4 with NH3 is ten million times too slow, for no known reason, and Fe(CO)4 with H2, which changes spin, 20,000 times too fast. Its 20 activation energies are off by 7 kJ/mol (42%), which missed. In that order CCSD(T), which lacks that Ti case, is off by 6%, 16%, elevenfold, eightfold and 21%. Four more cases have no calculated rate. Nearly all the rates are of silanes and germanes, and none is of Mo, W, Ru, Rh or Ir, nor of an exchange between centres, a silylation, an addition to an oxo or a transfer of O.", "In 47 random cases with a rate, most of them small, a separate search from other random starts gave one over ten times higher in 1 (2%), by 300,000 times, and over ten times lower in 2.", "DFT refines only the potential's lowest saddle for a stage, unless that fails. "], "molecules": {"SiF4": {"spin": "singlet", "reacting_bonds": ["Si–F 1.57 Å, order 1.20"], "charges_e": ["Si +0.69"], "dipole_D": 0.0, "symmetry_number": 12}, "CH3C(O)OH": {"spin": "singlet", "reacting_bonds": ["H–O 0.97 Å, order 0.95"], "dipole_D": 1.77, "symmetry_number": 1}, "SiF3OC(CH3)(O)": {"spin": "singlet", "reacting_bonds": ["Si–O 1.64 Å, order 1.11; summed over that group's 2 donor atoms, 1.20"], "charges_e": ["Si +0.65"], "dipole_D": 3.17, "symmetry_number": 1}, "HF": {"spin": "singlet", "reacting_bonds": ["H–F 0.93 Å, order 0.97"], "dipole_D": 1.9, "symmetry_number": 1}}, "reaction_enthalpy_at_298_K_kJ_mol": {"ωB97M-V": 48.9, "PW6B95-D3(BJ)": 50.8, "PBE0-D3(BJ)": 50.1, "r²SCAN-D4": 52.8, "CCSD(T)": 50.3, "range": "3.9 kJ/mol, 8% of their mean size", "signs": "agree"}, "of_which_zero_point_kJ_mol": -8.3, "reaction_entropy_at_298_K_J_mol_K": -9.1, "ωB97M-V_reaction_free_energy_at_1_bar_kJ_mol": {"100 °C": 52.7, "200 °C": 53.9, "300 °C": 55.0, "400 °C": 56.1}, "paths": [{"whole_spin": "singlet", "tries": 192, "path": "The lowest found. A lower one may exist.", "stages": [{"saddle_between": "the reactants' complex and the products' complex, by descents in DFT", "imaginary_mode_cm-1": "108i", "enthalpy_over_the_free_reactants_at_298_K_kJ_mol": {"ωB97M-V": 33.0, "PW6B95-D3(BJ)": 35.2, "PBE0-D3(BJ)": 31.3, "r²SCAN-D4": 26.8, "CCSD(T)": 46.1, "range": "19.3 kJ/mol, 56% of their mean size", "signs": "agree"}, "of_which_zero_point_kJ_mol": -0.4, "entropy_at_298_K_J_mol_K": -160.0, "parting": ["Si–F 2.12 Å, order 0.39", "H–O 1.36 Å, order 0.31"], "forming": ["Si–O 1.68 Å, order 0.94", "H–F 1.03 Å, order 0.70"], "charge_on_the_first_reactants_atoms_e": -0.16, "structure_Å": "F 0.00 0.00 0.00; Si -1.64 -1.09 0.80; F -2.88 -1.89 1.40; F -2.13 -0.91 -0.69; F -0.46 -2.08 1.14; C -1.84 2.13 3.24; H -1.28 3.05 3.45; H -2.88 2.37 2.95; H -1.89 1.49 4.13; C -1.19 1.36 2.13; O -1.81 0.24 1.82; O -0.17 1.75 1.56; H 0.09 0.83 0.60"}], "lowest_complexes_found": [{"what": "the products' complex", "enthalpy_over_the_free_reactants_at_298_K_kJ_mol": {"ωB97M-V": 18.7, "PW6B95-D3(BJ)": 21.7, "PBE0-D3(BJ)": 17.7, "r²SCAN-D4": 19.8, "range": "4.0 kJ/mol, 21% of their mean size", "signs": "agree"}, "entropy_at_298_K_J_mol_K": -134.3, "parting": ["Si–F 5.47 Å, order 0.00", "H–O 1.71 Å, order 0.08"], "forming": ["Si–O 1.65 Å, order 1.09; summed over that group's 2 donor atoms, 1.15", "H–F 0.95 Å, order 0.93"], "charge_on_the_first_reactants_atoms_e": -0.12}]}], "rates": {"°C": [100, 200, 300, 400], "log10_rate_constant_cm3_per_molecule_and_s": {"ωB97M-V": [-19.5, -18.4, -17.6, -17.1], "PW6B95-D3(BJ)": [-19.8, -18.6, -17.8, -17.2], "PBE0-D3(BJ)": [-19.2, -18.2, -17.5, -16.9], "r²SCAN-D4": [-18.6, -17.7, -17.0, -16.6], "CCSD(T)": [-21.3, -19.8, -18.8, -18.1], "range": [2.7, 2.1, 1.8, 1.5]}, "ωB97M-V_log10_chance_per_collision": [-10.0, -9.0, -8.3, -7.7], "ωB97M-V_limited_at_300_°C_by": "a saddle", "ωB97M-V_tunnelling_factor_at_the_highest_saddle": [1.0, 1.0, 1.0, 1.0]}, "doubts": ["Some of these results are doubtful; see the notes after them."], "notes_on_the_results": {"doubts": ["On the potential the singlet saddle's descent towards the reactants stops in a strained form, about 32 kJ/mol over them. The way between the two wasn't sought, so the barrier may be higher."]}, "run_times": ["search over shapes, conformers and spins, with the learned potential OrbMol-v2, 4 runs (2 to 11 atoms): 12 to 33 s each on 4 vCPUs (AMD EPYC).", "ωB97X-D3(BJ) relaxations and vibrations, and single points in four functionals, in PySCF, 2 runs (5 to 11 atoms): 58 to 573 s each on 8 vCPUs (AMD EPYC).", "ωB97X-D3(BJ) relaxations and vibrations, and single points in four functionals, in PySCF, 2 runs (2 to 8 atoms): 10 to 142 s each on 4 vCPUs (AMD EPYC).", "search for a reaction's path, with the learned potential OrbMol-v2, 2 runs (13 atoms): 305 to 701 s each on 16 vCPUs (AMD EPYC).", "ωB97X-D3(BJ) saddle search and vibrations, and single points in four functionals, in PySCF (13 atoms): 2,016 s on 8 vCPUs (AMD EPYC).", "ωB97X-D3(BJ) relaxation of a complex, its vibrations, and single points in four functionals, in PySCF (13 atoms): 1,081 s on 8 vCPUs (AMD EPYC).", "CCSD(T) in a triple-zeta basis, and MP2 in that and a quadruple-zeta one, in PySCF, 2 runs (11 to 13 atoms): 1,432 to 2,279 s each on 16 vCPUs (AMD EPYC).", "CCSD(T) in a triple-zeta basis, and MP2 in that and a quadruple-zeta one, in PySCF, 2 runs (5 to 8 atoms): 86 to 94 s each on 8 vCPUs (AMD EPYC).", "CCSD(T) in a triple-zeta basis, and MP2 in that and a quadruple-zeta one, in PySCF (2 atoms): 4 s on 4 vCPUs (AMD EPYC)."]}